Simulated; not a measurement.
{"property": "how strain changes a point defect's energies", "host": "silicon", "formula": "Si", "defect": "Zn on a site of Si paired with an interstitial Na", "symbol": "Zn_Si–Na_i", "method": "Plane-wave PAW DFT, in a supercell of 256 sites with one k-point away from Γ, Gaussian smearing of 0.01 eV and no symmetry, at 0 K and without vibrations, dispersion or spin–orbit coupling. Each charge starts from its own lowest site, structure and spin, which a search of many sites, rebonded shapes and random moves had found in r²SCAN and HSE06, without strain and with an older build. HSE06 relaxed the atoms to 0.005 eV/Å without strain, and to 0.01 at each strain of the series. DD-r²SCAN and r²SCAN each moved the atoms again, without strain. Each method has its own lattice and elastic constants, and its cutoff's middle is 390 eV in HSE06, 450 eV in DD-r²SCAN and 450 eV in r²SCAN. DD-r²SCAN is a dielectric-dependent global hybrid on r²SCAN, whose 8.5% of exact exchange is the inverse of r²SCAN's optical permittivity. G₀W₀ gives only the slope of the host's gap, on r²SCAN's orbitals and lattice and among 6×6×6 k-points, and warned that its gap or screening isn't converged. Each relaxed cell was searched for lower electronic states, with an open shell's net spin held. A strained one starts from the unstrained structure and magnetic order, so another form may come lower under strain. Dipoles come from the stress less the perfect supercell's, averaged over the defect's own symmetry. Charged formation energies have Kumagai and Oba's correction, with r²SCAN's static permittivity and its slope in the strain. Their dipoles take the band edge's own slope, in place of the program's estimated offset.", "known_error": "Against measurements, and as a share of their mean size, HSE06 missed the volumes of 12 dopants in Si, Ge, GaAs and diamond by 20% on average, the pressure shifts of 16 levels in Si, Ge, GaAs and InP by 19%, and the traceless dipoles of 6 defects in Si and diamond by 26%, with every clear sign right. Most of those levels' shifts are largely the band's own. No other host was checked, and so no oxide or nitride.", "definitions": "Strain and stress are positive in tension. The conventional cell's a lies along x and its b in the plane of x and y, and tensors are listed as xx, yy, zz, yz, xz and xy. The elastic dipole is minus the formation energy's slope in the strain, with the atoms' chemical potentials fixed. The relaxation volume is that energy's slope in the pressure, where 1 Å³ is 6.24 meV/GPa. It's the crystal's change of volume at a fixed number of sites. An atom's listed neighbours are only its nearest, and may leave out bonds that are over about a tenth longer. A charged defect's values depend on where its electrons go, and have the Fermi level tied to the valence band's top unless they name the conduction band. Where a strain splits either edge, dipoles and slopes take its mean, while the series takes the highest valence state and the lowest conduction one. Under biaxial strain the crystal is a film on the named plane with a free face, and under uniaxial stress a bar along the named direction with free sides, both by linear elasticity. Slopes are for the printed orientation under each equivalent plane or direction. The series takes at each sign the one that lowers the energy most, as if the defect could turn. Each charge is oriented and turned by itself, so the difference of two charges' printed slopes needn't be a level's.", "notes": [], "host_crystal": {"space_group": "Fd-3m", "a_b_c_Å": {"HSE06": [5.439, 5.439, 5.439], "DD-r²SCAN": [5.438, 5.438, 5.438], "r²SCAN": [5.444, 5.444, 5.444]}, "volume_per_atom_Å3": {"HSE06": 20.11, "DD-r²SCAN": 20.1, "r²SCAN": 20.17}, "bulk_modulus_GPa": {"HSE06": 98, "DD-r²SCAN": 99, "r²SCAN": 97}, "elastic_constants_in_HSE06_GPa": {"C11": 169, "C12": 63, "C44": 81}, "band_gap_eV": {"HSE06": 1.14, "DD-r²SCAN": 1.13, "r²SCAN": 0.77}, "gap_under_pressure_meV_per_GPa": {"HSE06": -17.8, "DD-r²SCAN": -17.0, "r²SCAN": -17.7, "G₀W₀": -15.4}, "dipole_to_add_per_unit_charge_for_the_conduction_band_in_HSE06_eV": [-1.7, -1.7, -1.7, 0.0, 0.0, 0.0]}, "states": [{"charge": 0, "net_spin_μB": 1, "structure_in_HSE06": {"point_group_within_0.04_Å": "m", "in_words": "One Zn has 1 Si at 2.29 Å, 2 Si at 2.45 Å, 1 Na at 2.50 Å and 1 Si at 2.73 Å, and lies 0.29 Å from a site of Si, which in the perfect crystal has 4 neighbours at a mean 2.35 Å. One Na lies between the sites, with 1 Zn at 2.50 Å, 3 Si at 2.54 to 2.55 Å and 6 Si at 2.72 to 2.82 Å. The largest moments, in μB, are 0.30 on Si and 0.10 on Zn.", "nearest_atoms_Å": ["Zn 0.65 0.75 0.75", "Na -0.65 -0.75 -0.75", "Si 2.14 1.99 1.99", "Si -0.72 1.97 -0.87", "Si -0.72 -0.87 1.97", "Si 0.71 -2.27 -2.27", "Si -2.16 -2.26 0.65", "Si -2.16 0.65 -2.26", "Si 2.11 -0.88 -0.88", "Si -3.47 -0.81 -0.81", "Si -0.72 -0.80 -3.58", "Si -0.72 -3.57 -0.81"]}, "elastic_dipole_eV": {"HSE06": [10.2, 10.9, 10.9, -1.4, 2.3, 2.3], "DD-r²SCAN": [9.8, 10.5, 10.5, -1.6, 2.4, 2.4], "r²SCAN": [9.4, 10.0, 10.0, -1.8, 2.5, 2.5]}, "relaxation_volume_Å3": {"HSE06": 17.5, "DD-r²SCAN": 16.6, "r²SCAN": 16.3}, "slopes_of_the_formation_energy": {"meV_per_%_of_biaxial_strain": {"(0 0 1), (0 1 0)": {"HSE06": -131, "DD-r²SCAN": -126, "r²SCAN": -121}, "(1 0 0)": {"HSE06": -143, "DD-r²SCAN": -137, "r²SCAN": -132}}, "meV_per_%_of_strain_under_uniaxial_stress": {"[1 1 0], [1 0 1]": {"HSE06": -86, "DD-r²SCAN": -84, "r²SCAN": -83}, "[1 -1 0], [1 0 -1]": {"HSE06": -36, "DD-r²SCAN": -34, "r²SCAN": -30}, "[0 1 1]": {"HSE06": -52, "DD-r²SCAN": -47, "r²SCAN": -43}, "[0 1 -1]": {"HSE06": -82, "DD-r²SCAN": -81, "r²SCAN": -81}}}}, {"charge": -1, "net_spin_μB": 0, "structure_in_HSE06": {"point_group_within_0.04_Å": "3m", "in_words": "One Zn has 1 Si at 2.29 Å, 3 Si at 2.46 Å and 1 Na at 2.47 Å, and lies 0.20 Å from a site of Si, which in the perfect crystal has 4 neighbours at a mean 2.35 Å. One Na lies between the sites, with 1 Zn at 2.47 Å, 3 Si at 2.54 Å and 6 Si at 2.72 to 2.80 Å.", "nearest_atoms_Å": ["Zn -0.71 0.71 -0.71", "Na 0.71 -0.71 0.71", "Si -2.04 2.04 -2.04", "Si 0.77 2.01 0.77", "Si 0.77 -0.77 -2.01", "Si -2.01 -0.77 0.77", "Si -0.71 -2.20 2.20", "Si 2.20 0.71 2.20", "Si 2.20 -2.20 -0.71", "Si 0.76 -0.76 3.51", "Si 0.76 -3.51 0.76", "Si 3.51 -0.76 0.76"]}, "elastic_dipole_eV": {"HSE06": [9.9, 9.9, 9.9, -0.2, 0.2, -0.2], "DD-r²SCAN": [9.6, 9.6, 9.6, -0.2, 0.2, -0.2], "r²SCAN": [9.3, 9.3, 9.3, -0.2, 0.2, -0.2]}, "relaxation_volume_Å3": {"HSE06": 16.2, "DD-r²SCAN": 15.5, "r²SCAN": 15.5}, "relaxation_volume_with_the_Fermi_level_at_the_conduction_band_Å3": {"HSE06": 19.1, "DD-r²SCAN": 18.2, "r²SCAN": 18.3}, "slopes_of_the_formation_energy": {"meV_per_%_of_biaxial_strain": {"(0 0 1), (0 1 0), (1 0 0)": {"HSE06": -125, "DD-r²SCAN": -121, "r²SCAN": -118}}, "meV_per_%_of_strain_under_uniaxial_stress": {"[1 1 0], [1 0 -1], [0 1 1]": {"HSE06": -56, "DD-r²SCAN": -55, "r²SCAN": -54}, "[1 -1 0], [1 0 1], [0 1 -1]": {"HSE06": -61, "DD-r²SCAN": -59, "r²SCAN": -57}}}}], "levels": [{"transition": "(0/-1)", "above_the_valence_band_eV": {"HSE06": 0.3, "DD-r²SCAN": 0.29, "r²SCAN": 0.13}, "growth_of_its_distance_from_the_valence_band_meV_per_GPa": {"HSE06": -8, "DD-r²SCAN": -7, "r²SCAN": -5}, "growth_of_its_distance_from_the_conduction_band_meV_per_GPa": {"HSE06": -10, "DD-r²SCAN": -10, "r²SCAN": -13}}], "agreement_of_the_methods": "Each of the defect's volumes and slopes has 3 methods. Of the 14 that aren't close to zero, they agree on every sign, and their range is a median 7% of the largest size. They agree on the order of the charges' volumes.", "series_in_HSE06": {"hydrostatic_pressure": {"volume_change_%": [-1.5, 0.0, 1.5], "pressure_GPa": [1.52, 0.0, -1.42], "band_gap_eV": [1.109, 1.136, 1.162], "charge_0": {"change_in_formation_energy_meV": [161, 0, -160], "mean_distance_from_Zn_to_its_3_nearest_Si_Å": [2.386, 2.396, 2.406], "mean_distance_from_Na_to_its_1_nearest_Zn_Å": [2.488, 2.498, 2.509]}, "charge_-1": {"change_in_formation_energy_meV": [150, 0, -148], "mean_distance_from_Zn_to_its_4_nearest_Si_Å": [2.406, 2.419, 2.432], "mean_distance_from_Na_to_its_1_nearest_Zn_Å": [2.456, 2.466, 2.476]}, "(0/-1)_above_the_valence_band_eV": [0.292, 0.303, 0.315]}, "biaxial_strain_on_(0 0 1)_unless_another_is_named": {"strain_%": [-2.0, -1.0, 0.0, 1.0, 2.0], "stress_GPa": [-3.92, -1.9, 0.0, 1.8, 3.49], "volume_change_per_unit_strain": 1.26, "band_gap_eV": [0.89, 1.015, 1.136, 0.965, 0.799], "rise_of_the_valence_top_beyond_its_mean_slope_meV": [97, 46, 0, 86, 169], "what_spin–orbit_coupling_would_add_to_that_rise_meV": [0, 0, 0, -14, -16], "charge_0": {"plane": ["(0 0 1)", "(0 0 1)", null, "(1 0 0)", "(1 0 0)"], "change_in_formation_energy_meV": [213, 120, 0, -149, -308], "mean_distance_from_Zn_to_its_3_nearest_Si_Å": [2.406, 2.393, 2.396, 2.407, 2.419], "mean_distance_from_Na_to_its_1_nearest_Zn_Å": [2.484, 2.491, 2.498, 2.512, 2.524]}, "charge_-1": {"change_in_formation_energy_meV": [158, 80, 0, -210, -414], "mean_distance_from_Zn_to_its_4_nearest_Si_Å": [2.398, 2.408, 2.419, 2.43, 2.443], "mean_distance_from_Na_to_its_1_nearest_Zn_Å": [2.45, 2.458, 2.466, 2.475, 2.483]}, "(0/-1)_above_the_valence_band_eV": [0.249, 0.264, 0.303, 0.243, 0.197]}, "uniaxial_stress_along_[1 1 0]_unless_another_is_named": {"strain_%": [-1.0, 0.0, 1.0], "stress_GPa": [-1.76, 0.0, 1.7], "volume_change_per_unit_strain": 0.59, "band_gap_eV": [1.027, 1.136, 1.048], "rise_of_the_valence_top_beyond_its_mean_slope_meV": [74, 0, 40], "what_spin–orbit_coupling_would_add_to_that_rise_meV": [-13, 0, -5], "charge_0": {"direction": ["[1 -1 0]", null, "[1 1 0]"], "change_in_formation_energy_meV": [24, 0, -85], "mean_distance_from_Zn_to_its_3_nearest_Si_Å": [2.402, 2.396, 2.404], "mean_distance_from_Na_to_its_1_nearest_Zn_Å": [2.499, 2.498, 2.505]}, "charge_-1": {"direction": ["[1 1 0]", null, "[1 -1 0]"], "change_in_formation_energy_meV": [-18, 0, -100], "mean_distance_from_Zn_to_its_4_nearest_Si_Å": [2.415, 2.419, 2.425], "mean_distance_from_Na_to_its_1_nearest_Zn_Å": [2.465, 2.466, 2.473]}, "(0/-1)_above_the_valence_band_eV": [0.261, 0.303, 0.288]}}, "run_times": ["HSE06 relaxation and search for lower states of the perfect supercell, in the DFT code (256 atoms): 30 s on one H200.", "HSE06 relaxation and search for lower states, in the DFT code, 2 runs (257 atoms): 39 to 42 s each on one H100.", "HSE06 relaxations and searches for lower states under strain of the perfect supercell, in the DFT code, 2 runs (256 atoms): 59 to 105 s each on one H100.", "HSE06 relaxations and searches for lower states under strain of the perfect supercell, in the DFT code, 3 runs (256 atoms): 61 to 110 s each on one H200.", "HSE06 relaxations and searches for lower states under strain, in the DFT code, 2 runs (257 atoms): 334 to 389 s each on one H100.", "DD-r²SCAN relaxation and search for lower states of the perfect supercell, in the DFT code (256 atoms): 47 s on one H200.", "DD-r²SCAN relaxation and search for lower states, in the DFT code, 2 runs (257 atoms): 51 to 58 s each on one H100.", "r²SCAN relaxation and search for lower states of the perfect supercell, in the DFT code (256 atoms): 158 s on 16 vCPUs (AMD EPYC).", "r²SCAN relaxation and search for lower states, in the DFT code, 2 runs (257 atoms): 405 to 636 s each on 16 vCPUs (Intel Xeon)."]}